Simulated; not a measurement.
{"title": "Ag dissolved in Ta₂AlC", "series": ["Ag in conducting carbides, between the sites", "Ag in conducting carbides, on a metal's site", "Ag in conducting carbides, on a non-metal's site", "Guests in Ta₂AlC, between the sites", "Guests in Ta₂AlC, on the Al site", "Guests in Ta₂AlC, on the C site", "Guests in Ta₂AlC, on the Ta site"], "method": "Plane-wave PAW DFT in our DFT code, in a neutral periodic cell of the ideal crystal, of fixed size, at 0 K, with no zero-point energy or spin–orbit coupling. The learned potential PET-OMat-S 1.0 proposed starting structures, and gives none of the values. r²SCAN relaxed them with quicker settings: a 2×2×2 k-mesh, a smearing of 0.2 eV, coarser grids, larger cores for a host's late metals, and plane waves that fade out around 390 eV. r²SCAN's energies are single points at those structures, on a 6×6×5 mesh (interpolated from a coarser one) with that cutoff at 450 eV and a search for lower electronic and magnetic states, and are extrapolated from a smearing of 0.1 eV to none. PBEsol, RPBE and optB86b-vdW gave single points on the coarse mesh, with spin only where r²SCAN has moments and with those structures stretched to each one's own lattice, and take r²SCAN's correction for the mesh. Tantalum has 13 valence electrons.", "definitions": "A solution energy is that of putting one guest atom in the crystal, and is positive where that costs energy. The guest comes from face-centred cubic Ag. A removed host atom joins its own pure element (body-centred cubic Ta; face-centred cubic Al; diamond), so energies for different sites aren't for one equilibrium. A relaxation volume is by how much the defect would swell the crystal at a fixed shape (which the bulk modulus also assumes), from the cell's pressure. The strain energy is roughly what that swelling would take off the solution energy, and hasn't been taken off.", "known_errors": "These solution energies haven't been checked against measurements. In tests, a final mesh 1.6 times as dense moved 9 solution energies by 0.03 eV on average (0.9% of their size, and 0.06 eV at most). Cells of twice the size moved 15 solution energies by 0.05 eV on average (1.4% of their size, and 0.19 eV at most). VASP in our DFT code's place moved 9 solution energies by 0.01 eV on average (0.3% of their size, and 0.03 eV at most).", "host": {"name": "Ta₂AlC", "structure": "layered MAX phase", "space_group": "P6_3/mmc (194)", "r²SCAN lattice constants, Å": [3.076, 3.076, 13.93], "r²SCAN bulk modulus, GPa": 205, "supercell": "128 sites, at least 12.3 Å from their images", "formation energy, eV per atom": {"r²SCAN": -0.62, "PBEsol": -0.58, "RPBE": -0.56, "optB86b-vdW": -0.57}}, "sites": {"on the Ta site": {"solution energy, eV": {"against pure Ta": {"r²SCAN": 3.16, "PBEsol": 3.17, "RPBE": 3.0, "optB86b-vdW": 3.07}}, "agreement": "r²SCAN, PBEsol, RPBE and optB86b-vdW put it from 3.00 to 3.17 eV, a spread of 5% of r²SCAN's value.", "in r²SCAN": {"guest's nearest atoms' distances, Å": {"Al": [2.54, 2.54, 2.54], "C": [2.61, 2.61, 2.62], "Ta": [3.1, 3.1, 3.11, 3.11, 3.11, 3.11]}, "guest's moment, μB": 0.0, "relaxation volume, Å³": 3.6, "those distances in the perfect crystal, Å": {"C": [2.18, 2.18, 2.18]}, "guest's distance from the site, Å": 0.59, "largest move of a host atom, Å": 0.14, "strain energy of the fixed cell, eV": 0.0, "atoms around the guest (x y z from it, Å)": "Al 1.64 -0.95 1.69; Al -1.64 -0.95 1.69; Al 0.00 1.90 1.69; C 1.57 0.91 -1.88; C -1.57 0.91 -1.88; C 0.00 -1.82 -1.88; Ta 1.54 2.62 -0.62; Ta -1.54 2.62 -0.62; Ta 3.04 0.02 -0.62; Ta -3.04 0.02 -0.62; Ta 1.50 -2.65 -0.63; Ta -1.50 -2.65 -0.63"}}, "on the Al site": {"solution energy, eV": {"against pure Al": {"r²SCAN": 1.28, "PBEsol": 1.06, "RPBE": 1.11, "optB86b-vdW": 1.12}}, "agreement": "r²SCAN, PBEsol, RPBE and optB86b-vdW put it from 1.06 to 1.28 eV, a spread of 17% of r²SCAN's value.", "in r²SCAN": {"guest's nearest atoms' distances, Å": {"Ta": [2.88, 2.88, 2.89, 2.89, 2.9, 2.9], "Al": [3.01, 3.01, 3.01, 3.02, 3.03, 3.03]}, "guest's moment, μB": 0.0, "relaxation volume, Å³": 3.5, "those distances in the perfect crystal, Å": {"Ta": [2.85, 2.85, 2.85, 2.85, 2.85, 2.85], "Al": [3.08, 3.08, 3.08, 3.08, 3.08, 3.08]}, "guest's distance from the site, Å": 0.01, "largest move of a host atom, Å": 0.06, "strain energy of the fixed cell, eV": 0.0, "atoms around the guest (x y z from it, Å)": "Ta -1.55 0.87 -2.27; Ta -1.55 0.87 2.27; Ta 1.55 0.87 2.27; Ta 1.55 0.87 -2.27; Ta 0.00 -1.81 -2.27; Ta 0.00 -1.81 2.27; Al -1.52 2.60 0.00; Al 1.52 2.60 0.00; Al -3.01 0.00 0.00; Al 3.02 0.00 0.00; Al 1.50 -2.64 0.00; Al -1.49 -2.64 0.00"}}, "on the C site": {"solution energy, eV": {"against pure C": {"r²SCAN": 8.92, "PBEsol": 8.57, "RPBE": 8.47, "optB86b-vdW": 8.45}}, "agreement": "r²SCAN, PBEsol, RPBE and optB86b-vdW put it from 8.45 to 8.92 eV, a spread of 5% of r²SCAN's value.", "in r²SCAN": {"guest's nearest atoms' distances, Å": {"Ta": [2.46, 2.46, 2.46, 2.46, 2.46, 2.46], "C": [3.09, 3.09, 3.09, 3.09, 3.09, 3.09]}, "guest's moment, μB": 0.0, "relaxation volume, Å³": 20.3, "those distances in the perfect crystal, Å": {"Ta": [2.18, 2.18, 2.18, 2.18, 2.18, 2.18]}, "guest's distance from the site, Å": 0.0, "largest move of a host atom, Å": 0.29, "strain energy of the fixed cell, eV": 0.14, "atoms around the guest (x y z from it, Å)": "Ta 0.00 1.99 1.44; Ta 0.00 -1.99 -1.44; Ta -1.73 1.00 -1.43; Ta -1.73 -1.00 1.43; Ta 1.73 -1.00 1.43; Ta 1.73 1.00 -1.43; C -1.54 -2.67 0.00; C -1.54 2.67 0.00; C 1.54 -2.67 0.00; C 1.54 2.67 0.00; C -3.09 0.00 0.00; C 3.09 0.00 0.00"}}, "added, as an interstitial": {"solution energy, eV": {"r²SCAN": 2.31, "PBEsol": 2.06, "RPBE": 2.31, "optB86b-vdW": 2.15}, "agreement": "r²SCAN, PBEsol, RPBE and optB86b-vdW put it from 2.06 to 2.31 eV, a spread of 11% of r²SCAN's value.", "in r²SCAN": {"form": "The guest lies off the sites, 1.76 Å from the nearest.", "guest's nearest atoms' distances, Å": {"Al": [2.3, 2.31, 2.31], "Ta": [2.85, 2.85, 2.85, 2.85, 2.85, 2.86]}, "guest's moment, μB": 0.0, "relaxation volume, Å³": 14.9, "atoms around the guest (x y z from it, Å)": "Al 0.00 -2.30 0.00; Al -1.96 1.23 0.00; Al 1.96 1.23 0.00; Ta -1.55 -0.89 2.22; Ta 1.55 -0.88 -2.22; Ta 1.55 -0.89 2.22; Ta -1.55 -0.88 -2.22; Ta 0.00 1.80 2.22; Ta 0.00 1.80 -2.22; C 0.00 0.02 3.47; C 0.00 0.02 -3.47", "strain energy of the fixed cell, eV": 0.08}}}, "run_times": ["r²SCAN relaxation of the perfect supercell, in our DFT code (128 atoms): 80 s on 16 vCPUs (AMD EPYC).", "r²SCAN single points at the full cutoff, on the fine mesh with a search for lower electronic states, and on the coarse mesh, in our DFT code, 6 runs (128 to 129 atoms): 339 to 1,027 s each on 32 vCPUs (AMD EPYC, Intel Xeon).", "single points in PBEsol, RPBE, optB86b-vdW, in our DFT code, 5 runs (128 to 129 atoms): 121 to 887 s each on 8 vCPUs (AMD EPYC, AMD EPYC 9755, Intel Xeon).", "relaxations of a reference crystal or molecule in each functional, in our DFT code, 10 runs (1 to 8 atoms): 5 to 43 s each on 8 vCPUs (AMD EPYC, Intel Xeon).", "a search for single sites' forms with the learned potential PET-OMat-S 1.0, which only proposes structures, 3 runs (128 atoms): 70 to 112 s each on 4 vCPUs (AMD EPYC, Intel Xeon).", "r²SCAN relaxations of one site, in our DFT code, 3 runs (128 atoms): 105 to 173 s each on 8 vCPUs (AMD EPYC, Intel Xeon).", "a search for forms and paths with the learned potential PET-OMat-S 1.0, which only proposes structures (129 atoms): 1,610 s on 8 vCPUs (AMD EPYC).", "a stretch of the search for the lowest path, which is many r²SCAN relaxations and elastic bands, in our DFT code, 3 runs (129 atoms): 2 to 6,534 s each on 16 vCPUs (AMD EPYC).", "single points in HSE06, in our DFT code (129 atoms): 51 s on one H100."]}